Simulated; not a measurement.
{"formula": "FrY3F10", "space_group": "Fm-3m", "property": "phonon spectrum", "method": {"name": "harmonic phonons by finite displacements in r²SCAN", "program": "The DFT code for the forces and phonopy 4.13 for the interpolation, with our own scripts for the force constants and sums", "known_error": "In our tests of r²SCAN on insulators without moments, the highest optical frequency at Γ, without any longitudinal shift, was typically 1.3% from the measured one (91 crystals) and the entropy at 298 K 1.2% (62), with nine in ten within about 6 and 4%, but one soft polar mode was 30% too low."}, "notes": ["The force constants are from frozen waves at 3 distinct wavevectors, on a superlattice that is at least 16 Å across.", "The LO–TO splitting is from Born charges and ε∞ found by perturbation theory with r²SCAN.", "The optical frequencies at Γ are without the shift of the longitudinal modes.", "The sums over the modes are given whether or not the crystal survives to each temperature, and leave out anharmonicity and thermal expansion.", "An instability between the calculated wavevectors could be missed, as could a weak one to a uniform strain.", "The Debye temperature is that of a Debye spectrum with the same mean frequency, and can lie far from the usual one, which rests on the sound waves.", "The dispersion's lines are in the reciprocal axes of the conventional cell, and run from Γ up to the wave that doubles the primitive cell. A point with * is interpolated, which is least sure for the lowest branches, and can make a real mode imaginary. At ζ = 0 the longitudinal modes have their shift for that direction.", "The vibrations are calculated without spin–orbit coupling, which can shift them with such heavy atoms.", "The remaining notes are on the crystal's structure and ground state.", "Nearly all the compounds of Fr from which the hull is built are copies of like elements' compounds, so a missing competing phase is likelier than usual.", "The gap of a halide in r²SCAN is typically 25 to 35% too narrow, by our tests.", "With spin–orbit coupling a gap in r²SCAN is usually too narrow, so it needn't be nearer the real one than the gap without."], "structure": {"cell": {"a": 11.733}, "sites": [["Fr", "8c", 0.25, 0.25, 0.25], ["Y", "24e", 0.2598, 0, 0], ["F", "32f", 0.3924, 0.3924, 0.3924], ["F", "48h", 0, 0.1638, 0.1638]], "relaxed_in": "r²SCAN", "starting_structure": "a guess, made by putting other elements into another crystal's structure, with its cell estimated from like compounds, by learned potentials and a fit to DFT's volumes"}, "values": {"has_imaginary_modes": false, "highest_frequency_cm-1": 514, "optical_frequencies_at_gamma_cm-1": [62, 62, 62, 85, 85, 85, 86, 86, 86, 119, 119, 119, 136, 136, 167, 167, 167, 167, 167, 176, 176, 176, 181, 181, 181, 193, 193, 193, 201, 201, 201, 202, 211, 211, 215, 215, 221, 221, 221, 237, 237, 237, 261, 261, 261, 261, 279, 279, 279, 283, 283, 283, 307, 307, 307, 307, 318, 326, 334, 334, 334, 344, 344, 344, 346, 346, 346, 360, 360, 364, 364, 364, 367, 367, 367, 373, 460, 460, 460, 471, 471], "highest_longitudinal_frequency_at_gamma_cm-1": 514, "frequencies_at_zone_boundary_cm-1": {"L": [54, 54, 56, 56, 69, 73, 86, 86, 98, 98, 104, 109, 134, 134, 134, 138, 147, 147, 163, 163, 173, 173, 178, 178, 180, 180, 181, 181, 192, 192, 195, 196, 196, 198, 200, 200, 209, 214, 214, 224, 229, 229, 236, 236, 239, 245, 268, 268, 277, 278, 278, 281, 281, 283, 285, 285, 295, 298, 314, 328, 338, 338, 338, 338, 340, 340, 343, 344, 353, 354, 356, 356, 361, 361, 368, 369, 369, 371, 408, 466, 466, 479, 479, 512], "X": [57, 57, 66, 66, 66, 75, 80, 89, 89, 116, 116, 129, 129, 135, 137, 142, 143, 143, 148, 165, 171, 171, 174, 175, 179, 179, 179, 182, 185, 196, 200, 200, 203, 204, 212, 212, 213, 216, 216, 221, 229, 233, 240, 240, 242, 242, 244, 244, 269, 269, 280, 280, 281, 281, 281, 281, 290, 304, 314, 329, 337, 337, 337, 337, 341, 343, 343, 344, 351, 352, 354, 360, 362, 364, 366, 366, 368, 368, 419, 467, 467, 475, 495, 509]}, "dispersion_cm-1": {"(ζ, 0, 0)": {"ζ = 0": [0, 0, 0, 62, 62, 62, 85, 85, 85, 86, 86, 87, 119, 119, 119, 136, 136, 167, 167, 167, 167, 167, 176, 176, 176, 181, 181, 193, 193, 193, 201, 201, 201, 202, 202, 211, 211, 215, 215, 221, 221, 221, 237, 237, 247, 261, 261, 261, 268, 279, 279, 283, 283, 283, 307, 307, 307, 307, 318, 326, 332, 334, 334, 334, 344, 344, 344, 346, 346, 360, 360, 364, 364, 364, 367, 367, 367, 373, 401, 460, 460, 471, 471, 514], "ζ = 1/2*": [38, 38, 63, 64, 64, 64, 82, 87, 87, 101, 103, 103, 121, 121, 126, 136, 155, 158, 158, 164, 170, 172, 173, 173, 175, 180, 182, 182, 193, 193, 197, 198, 200, 203, 206, 209, 216, 216, 222, 224, 224, 225, 234, 238, 238, 248, 261, 261, 271, 271, 272, 282, 282, 287, 296, 296, 300, 300, 316, 336, 336, 337, 337, 339, 339, 341, 344, 344, 344, 344, 360, 361, 364, 364, 364, 369, 369, 370, 415, 463, 463, 473, 480, 513], "ζ = 1": [57, 57, 66, 66, 66, 75, 80, 89, 89, 116, 116, 129, 129, 135, 137, 142, 143, 143, 148, 165, 171, 171, 174, 175, 179, 179, 179, 182, 185, 196, 200, 200, 203, 204, 212, 212, 213, 216, 216, 221, 229, 233, 240, 240, 242, 242, 244, 244, 269, 269, 280, 280, 281, 281, 281, 281, 290, 304, 314, 329, 337, 337, 337, 337, 341, 343, 343, 344, 351, 352, 354, 360, 362, 364, 366, 366, 368, 368, 419, 467, 467, 475, 495, 509]}, "(ζ, ζ, 0)": {"ζ = 0": [0, 0, 0, 62, 62, 62, 85, 85, 85, 86, 86, 87, 119, 119, 119, 136, 136, 167, 167, 167, 167, 167, 176, 176, 176, 181, 181, 193, 193, 193, 201, 201, 201, 202, 202, 211, 211, 215, 215, 221, 221, 221, 237, 237, 247, 261, 261, 261, 268, 279, 279, 283, 283, 283, 307, 307, 307, 307, 318, 326, 332, 334, 334, 334, 344, 344, 344, 346, 346, 360, 360, 364, 364, 364, 367, 367, 367, 373, 401, 460, 460, 471, 471, 514], "ζ = 1/2*": [49, 51, 60, 65, 66, 71, 88, 93, 99, 100, 107, 113, 116, 121, 132, 141, 153, 158, 159, 159, 165, 174, 175, 176, 178, 179, 181, 190, 191, 193, 196, 197, 197, 200, 201, 204, 205, 218, 221, 222, 230, 231, 233, 237, 238, 252, 257, 267, 272, 273, 273, 281, 284, 285, 286, 287, 296, 299, 315, 336, 337, 338, 338, 339, 339, 341, 342, 345, 347, 352, 357, 358, 359, 360, 368, 368, 370, 370, 411, 466, 472, 477, 479, 510], "ζ = 1": [57, 57, 66, 66, 66, 75, 80, 89, 89, 116, 116, 129, 129, 135, 137, 142, 143, 143, 148, 165, 171, 171, 174, 175, 179, 179, 179, 182, 185, 196, 200, 200, 203, 204, 212, 212, 213, 216, 216, 221, 229, 233, 240, 240, 242, 242, 244, 244, 269, 269, 280, 280, 281, 281, 281, 281, 290, 304, 314, 329, 337, 337, 337, 337, 341, 343, 343, 344, 351, 352, 354, 360, 362, 364, 366, 366, 368, 368, 419, 467, 467, 475, 495, 509]}, "(ζ, ζ, ζ)": {"ζ = 0": [0, 0, 0, 62, 62, 62, 85, 85, 85, 86, 86, 87, 119, 119, 119, 136, 136, 167, 167, 167, 167, 167, 176, 176, 176, 181, 181, 193, 193, 193, 201, 201, 201, 202, 202, 211, 211, 215, 215, 221, 221, 221, 237, 237, 247, 261, 261, 261, 268, 279, 279, 283, 283, 283, 307, 307, 307, 307, 318, 326, 332, 334, 334, 334, 344, 344, 344, 346, 346, 360, 360, 364, 364, 364, 367, 367, 367, 373, 401, 460, 460, 471, 471, 514], "ζ = 1/4*": [33, 33, 58, 62, 62, 66, 85, 85, 92, 95, 95, 97, 116, 124, 124, 144, 144, 160, 162, 162, 172, 172, 175, 175, 178, 181, 181, 185, 185, 188, 198, 201, 201, 201, 204, 209, 209, 219, 219, 222, 224, 224, 235, 235, 246, 252, 266, 266, 271, 272, 272, 284, 284, 286, 297, 299, 299, 303, 316, 330, 336, 336, 338, 341, 341, 342, 343, 343, 343, 359, 359, 359, 362, 362, 368, 368, 370, 371, 405, 463, 463, 475, 475, 513], "ζ = 1/2": [54, 54, 56, 56, 69, 73, 86, 86, 98, 98, 104, 109, 134, 134, 134, 138, 147, 147, 163, 163, 173, 173, 178, 178, 180, 180, 181, 181, 192, 192, 195, 196, 196, 198, 200, 200, 209, 214, 214, 224, 229, 229, 236, 236, 239, 245, 268, 268, 277, 278, 278, 281, 281, 283, 285, 285, 295, 298, 314, 328, 338, 338, 338, 338, 340, 340, 343, 344, 353, 354, 356, 356, 361, 361, 368, 369, 369, 371, 408, 466, 466, 479, 479, 512]}}, "density_of_states": {"bin_width_cm-1": 40, "percent_of_modes": [0, 7, 8, 7, 17, 14, 9, 9, 16, 7, 1, 4, 2]}, "mean_frequency_cm-1": 244, "mean_frequency_by_element_cm-1": {"Fr": 72, "Y": 197, "F": 276}, "debye_temperature_of_the_mean_frequency_K": 469, "widest_gap_cm-1": 41, "branch_groups": [{"branches": 58, "range_cm-1": [0, 307], "kinetic_energy_percent": {"F": 62, "Y": 28, "Fr": 10}}, {"branches": 1, "range_cm-1": [314, 318], "kinetic_energy_percent": {"F": 99}}, {"branches": 19, "range_cm-1": [326, 373], "kinetic_energy_percent": {"F": 93}}, {"branches": 1, "range_cm-1": [401, 419], "kinetic_energy_percent": {"F": 85, "Y": 15}}, {"branches": 4, "range_cm-1": [460, 495], "kinetic_energy_percent": {"F": 94}}, {"branches": 1, "range_cm-1": [508, 514], "kinetic_energy_percent": {"F": 86, "Y": 14}}], "zero_point_energy_meV_per_atom": 45.5, "vibrational_free_energy_meV_per_atom": {"50 K": 45, "100 K": 43, "200 K": 30, "298 K": 8, "600 K": -100, "1000 K": -301}, "vibrational_entropy_J_per_K_mol_atoms": {"50 K": 1.9, "100 K": 6.9, "200 K": 17.4, "298 K": 25.6, "600 K": 41.9, "1000 K": 54.3}, "isochoric_heat_capacity_J_per_K_mol_atoms": {"50 K": 4.0, "100 K": 11.0, "200 K": 19.0, "298 K": 21.9, "600 K": 24.1, "1000 K": 24.6}, "isochoric_specific_heat_at_298_K_J_per_g_K": 0.451, "mean_on_site_force_constant_N_per_m": {"Fr": 83, "Y": 245, "F": 96}, "rms_displacement_along_one_axis_at_298_K_Å": {"Fr": 0.091, "Y": 0.069, "F": 0.1}, "rms_displacement_along_one_axis_at_0_K_Å": {"Fr": 0.034, "Y": 0.035, "F": 0.062}}, "ground_state": {"method": "r²SCAN", "program": "dft", "energy_above_hull_meV_per_atom": 0, "magnetic_order": "none"}, "notes_on_the_results": {"notes": ["The zone's boundary is listed only where a wave doubles the cell. The softest mode there has 69% of its kinetic energy on Fr, 18% on Y and 13% on F, and moves the atoms mostly across the wavevector. Fr moves furthest."]}, "run_times": {"this_property": ["r²SCAN single point (28 atoms, 32 k-points): 26 s on 4 vCPUs (Intel Xeon).", "r²SCAN single point, 26 runs: from 22 s (28 atoms, 32 k-points) to 2.4 min (56 atoms, 16 k-points) on 16 vCPUs, summing to 27 min.", "r²SCAN DFPT permittivity and Born charges with their ground state (28 atoms, 3×3×3 k-mesh): 56 s on 16 vCPUs (Intel Xeon).", "phonopy, phonon spectrum and thermal properties from given force constants (28 atoms): 5 s on 4 vCPUs (AMD EPYC).", "phonopy, phonon density of states from given force constants (28 atoms): 3 s on 4 vCPUs (AMD EPYC).", "phonopy, phonon dispersion from given force constants (28 atoms): 3 s on 4 vCPUs (AMD EPYC).", "Together these used 7.4 vCPU-hours."]}}